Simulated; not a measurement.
{"reaction": "MoF6 + SiCl3 → MoF5 + SiCl3F", "what": "Abstraction in the gas: SiCl3 takes F from Mo.", "about": "One reaction of two uncharged molecules in the gas. The first is a precursor for atomic layer or chemical vapour deposition, a fragment of one or the product of its earlier exchanges, and the other a co-reactant, etchant, by-product or radical that it may meet. Such reactions run where doses overlap, and are only analogues of those on a surface. The reaction was listed by rule, so the same pair may react faster in another way, and its molecules may never have been made. Each is taken as a monomer, though some, such as BH3 and many of Al's, dimerise. Formulas show which atoms are joined, and no multiple bonds.", "method": {"program": "PySCF 2.15.1, in Gaussian basis sets with density fitting. Elements beyond Kr have scalar-relativistic core potentials, and lighter ones no relativity.", "search": "The learned potential OrbMol-v2 searched each molecule's shapes, conformers and spins. It sought the path from random guesses with the bonds half made, and by drawing the free molecules together, and followed each saddle down on both sides. Isomers of one complex are taken to interconvert freely.", "structures": "The lowest few forms of each molecule and the lowest path's saddles were relaxed in ωB97X-D3(BJ), in def2-TZVP with def2-SVP on C and H. So were that path's intermediates, and the reactants' complex and the deepest one where the potential binds them by over 34 kJ/mol, in one whole spin. That functional also gave the harmonic vibrations (by finite differences), the dipoles, the Mayer bond orders and the Hirshfeld charges, whose free atoms are spherical, spin-restricted Hartree–Fock ones.", "energies": "Single points on those structures in def2-TZVPD, with no counterpoise correction. ωB97M-V is the main method, and each molecule has the spin that is lowest in it. Open shells are unrestricted, and so is a singlet saddle, pair's complex or molecule with a partly filled d shell, where ωB97X-D3(BJ) finds that lower. Those states were tested for stability only in that functional, from which the others start. The d⁰ molecules of Cr, Ru and Os were tested too, unless a doubt says otherwise, but are taken as open shells only where all four functionals prefer that by 8 kJ/mol or more, since exact exchange favours it. Other singlet molecules are restricted and untested. r²SCAN has no exact exchange, and usually puts barriers too low. Spin–orbit coupling is left out, but for the levels of free O, OH and halogen atoms, which are from separate first-order PBE0 runs in our DFT code.", "CCSD(T)": "On restricted Hartree–Fock orbitals with a frozen core, in def2-TZVPP, plus MP2's change on going to def2-QZVPP. It isn't extrapolated to a complete basis. Transition metals' outer s and p shells, and the d shells of Ga to Br and In to I, are correlated in these valence bases with no counterpoise correction, which overbinds their saddles and complexes (by up to 26 kJ/mol, or 39%, in a few tests in MP2).", "thermal_terms": "Ideal gases at 1 bar, of rigid rotors with unscaled harmonic vibrations, each in one conformer. The entropy of modes under about 100 cm⁻¹ is damped by Grimme's formula. All the methods share these terms.", "rates": "Transition-state theory from the free reactants over each saddle, with Eckart's tunnelling. That is in series with their meeting, as hard spheres 5 Å across, and with the products' parting, by detailed balance with such a meeting (or for a single product, with its falling apart at kT/h). They're forward rates, in the limit of high pressure, with any complex in a steady state. An error of 10 kJ/mol changes one eightfold at 300 °C. The shared entropies' error can be tenfold too, and isn't in the spread."}, "known_errors": ["Against measurements on small molecules, ωB97M-V missed three of our five marks. Its reaction enthalpies are off by 7 kJ/mol on average (8%) in 27 cases with no transition metal, which passed, and by 20 (24%) in 14 with one, which missed. Its 16 rates of abstraction are off threefold on average, which passed. Its 12 other rates are off twentyfold, and their changes between like cases by 106%, which missed. The worst are its only two of transition metals: Ti(NMe2)4 with NH3 is ten million times too slow, for no known reason, and Fe(CO)4 with H2, which changes spin, 20,000 times too fast. Its 20 activation energies are off by 7 kJ/mol (42%), which missed. In that order CCSD(T), which lacks that Ti case, is off by 6%, 16%, elevenfold, eightfold and 21%. Four more cases have no calculated rate. Nearly all the rates are of silanes and germanes, and none is of Mo, W, Ru, Rh or Ir, nor of an exchange between centres, a silylation, an addition to an oxo or a transfer of O.", "In 47 random cases with a rate, most of them small, a separate search from other random starts gave one over ten times higher in 1 (2%), by 300,000 times, and over ten times lower in 2.", "DFT refines only the potential's lowest saddle for a stage, unless that fails. "], "molecules": {"MoF6": {"spin": "singlet", "reacting_bonds": ["Mo–F 1.82 Å, order 0.97"], "charges_e": ["Mo +1.15"], "dipole_D": 0.0, "symmetry_number": 24}, "SiCl3": {"spin": "doublet", "dipole_D": 0.59, "symmetry_number": 3}, "MoF5": {"spin": "doublet", "charges_e": ["Mo +1.08"], "dipole_D": 0.73, "symmetry_number": 2}, "SiCl3F": {"spin": "singlet", "reacting_bonds": ["Si–F 1.58 Å, order 1.18"], "charges_e": ["Si +0.42"], "dipole_D": 0.54, "symmetry_number": 3}}, "reaction_enthalpy_at_298_K_kJ_mol": {"ωB97M-V": -303.4, "PW6B95-D3(BJ)": -279.6, "PBE0-D3(BJ)": -265.4, "r²SCAN-D4": -214.8, "CCSD(T)": -295.1, "range": "88.6 kJ/mol, 33% of their mean size", "signs": "agree"}, "of_which_zero_point_kJ_mol": 0.2, "reaction_entropy_at_298_K_J_mol_K": 25.1, "ωB97M-V_reaction_free_energy_at_1_bar_kJ_mol": {"100 °C": -312.6, "200 °C": -314.8, "300 °C": -316.9, "400 °C": -319.0}, "paths": [{"whole_spin": "doublet", "tries": 80, "path": "The lowest found. A lower one may exist.", "stages": [{"no_barrier": "On the potential the free reactants can fall together into the products' complex with no barrier. ωB97X-D3(BJ) single points at 20 places on that approach, from +4 to -335 kJ/mol over those molecules in their lowest spins, show none over 4 kJ/mol, though one between two of them wouldn't show, and that functional and basis tend to bind more than ωB97M-V does."}], "lowest_complexes_found": [{"what": "the reactants' complex", "enthalpy_over_the_free_reactants_at_298_K_kJ_mol": {"ωB97M-V": -5.9, "PW6B95-D3(BJ)": -9.0, "PBE0-D3(BJ)": -6.5, "r²SCAN-D4": -6.1, "range": "3.1 kJ/mol, of values near zero", "signs": "agree"}, "entropy_at_298_K_J_mol_K": -122.6, "parting": ["Mo–F 1.82 Å, order 0.96"], "forming": ["Si–F 3.45 Å, order 0.00"], "charge_on_the_first_reactants_atoms_e": -0.01, "spin_on_them": 0.0}]}], "rates": {"no_saddle": "The methods enter only by the reaction's free energy, so their agreement says nothing of the rate's error.", "°C": [100, 200, 300, 400], "log10_rate_constant_cm3_per_molecule_and_s": {"hard spheres": [-9.6, -9.6, -9.5, -9.5]}, "ωB97M-V_log10_chance_per_collision": [0.0, 0.0, 0.0, 0.0], "ωB97M-V_limited_at_300_°C_by": "the reactants' meeting, so this is only a ceiling, and the need to line up can make the real rate far lower"}, "run_times": ["search over shapes, conformers and spins, with the learned potential OrbMol-v2, 4 runs (4 to 7 atoms): 13 to 24 s each on 4 vCPUs (AMD EPYC).", "ωB97X-D3(BJ) relaxations and vibrations, and single points in four functionals, in PySCF, 2 runs (5 to 7 atoms): 98 to 222 s each on 8 vCPUs (AMD EPYC, Intel Xeon).", "ωB97X-D3(BJ) relaxations and vibrations, and single points in four functionals, in PySCF (4 atoms): 217 s on 4 vCPUs (AMD EPYC).", "ωB97X-D3(BJ) relaxations and vibrations, and single points in four functionals, in PySCF (6 atoms): 1,001 s on 16 vCPUs (AMD EPYC).", "search for a reaction's path, with the learned potential OrbMol-v2 (11 atoms): 197 s on 16 vCPUs (AMD EPYC).", "ωB97X-D3(BJ) single points along a path, in PySCF (11 atoms): 2,407 s on 16 vCPUs (AMD EPYC).", "ωB97X-D3(BJ) relaxation of a complex, its vibrations, and single points in four functionals, in PySCF (11 atoms): 2,990 s on 16 vCPUs (AMD EPYC).", "CCSD(T) in a triple-zeta basis, and MP2 in that and a quadruple-zeta one, in PySCF, 2 runs (6 to 7 atoms): 585 to 2,412 s each on 16 vCPUs (AMD EPYC).", "CCSD(T) in a triple-zeta basis, and MP2 in that and a quadruple-zeta one, in PySCF, 2 runs (4 to 5 atoms): 212 to 302 s each on 8 vCPUs (AMD EPYC)."]}